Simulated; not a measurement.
{"reaction": "Mo(MeCp)(CO)(NO) + Si(CH3)(OSiH3)3 → Mo(Si(OSiH3)3)(MeCp)(CH3)(CO)(NO)", "site": "Si(CH3)(OSiH3)3 stands for a methyl. The surface is a low-k SiOCH.", "fragment": "Mo(MeCp)(CO)(NO) is a fragment of the precursor Mo(MeCp)(CO)2(NO), and the cost of making it is left out.", "what": "Oxidative addition. It breaks Si–C, and makes Mo–Si and Mo–C.", "abbreviations": {"MeCp": "methylcyclopentadienyl, C6H7"}, "about": "In area-selective deposition, unwanted growth often starts at a few sites or flaws of the surface that should stay bare. This is one first reaction at such a site, of a precursor, a fragment of one, an inhibitor, a co-reactant or a by-product. The second reactant is a small molecule that stands for one site of a surface, and its other groups only cap the bonds that would go on into the solid. It's free in the gas, so it lacks the solid's stiffness, crowding and neighbouring sites, and a cap that bends round and binds can set a value or a trend. Each molecule is taken as a monomer, though some dimerise, as many of Al's do. The entropies and rates are those of two free molecules, so they don't give a chance of sticking to a surface. The reaction was listed by rule, so the same pair may react faster in another way, and its molecules may never have been made. A complex may be held by a cap, and needn't be the lowest. Formulas show which atoms were joined at the start, and no multiple bonds.", "method": {"program": "PySCF 2.15.1, in Gaussian basis sets with density fitting. Elements beyond Kr have scalar-relativistic core potentials, and lighter ones no relativity.", "search": "The learned potential OrbMol-v2 searched each molecule's shapes, conformers and spins. It sought the path from random guesses with the bonds half made, and by drawing the free molecules together, and followed each saddle down on both sides. Isomers of one complex are taken to interconvert freely.", "structures": "The lowest few forms of each molecule and the lowest path's saddles were relaxed in ωB97X-D3(BJ), in def2-TZVP with def2-SVP on C and H. So were that path's intermediates, and the reactants' complex and the deepest one where the potential binds them by over 34 kJ/mol, in one whole spin. That functional also gave the harmonic vibrations (by finite differences), the dipoles, the Mayer bond orders and the Hirshfeld charges, whose free atoms are spherical, spin-restricted Hartree–Fock ones.", "energies": "Single points on those structures in def2-TZVPD, with no counterpoise correction. ωB97M-V is the main method, and each molecule has the spin that is lowest in it. Open shells are unrestricted, and so is a singlet saddle, pair's complex or molecule with a partly filled d shell, where ωB97X-D3(BJ) finds that lower. Those states were tested for stability only in that functional, from which the others start. The d⁰ molecules of Cr, Ru and Os were tested too, unless a doubt says otherwise, but are taken as open shells only where all four functionals prefer that by 8 kJ/mol or more, since exact exchange favours it. Other singlet molecules are restricted and untested. r²SCAN has no exact exchange, and usually puts barriers too low. Spin–orbit coupling is left out, but for the levels of free O, OH and halogen atoms, which are from separate first-order PBE0 runs in our DFT code.", "thermal_terms": "Ideal gases at 1 bar, of rigid rotors with unscaled harmonic vibrations, each in one conformer. The entropy of modes under about 100 cm⁻¹ is damped by Grimme's formula. All the methods share these terms.", "rates": "Transition-state theory from the free reactants over each saddle, with Eckart's tunnelling. That is in series with their meeting, as hard spheres 5 Å across, and with the products' parting, by detailed balance with such a meeting (or for a single product, with its falling apart at kT/h). They're forward rates, in the limit of high pressure, with any complex in a steady state. An error of 10 kJ/mol changes one eightfold at 300 °C. The shared entropies' error can be tenfold too, and isn't in the spread."}, "known_errors": ["Against measurements on small molecules, ωB97M-V missed three of our five marks. Its reaction enthalpies are off by 7 kJ/mol on average (8%) in 27 cases with no transition metal, which passed, and by 20 (24%) in 14 with one, which missed. Its 16 rates of abstraction are off threefold on average, which passed. Its 12 other rates are off twentyfold, and their changes between like cases by 106%, which missed. The worst are its only two of transition metals: Ti(NMe2)4 with NH3 is ten million times too slow, for no known reason, and Fe(CO)4 with H2, which changes spin, 20,000 times too fast. Its 20 activation energies are off by 7 kJ/mol (42%), which missed. In that order CCSD(T), which lacks that Ti case, is off by 6%, 16%, elevenfold, eightfold and 21%. Four more cases have no calculated rate. Nearly all the rates are of silanes and germanes, and none is of Mo, W, Ru, Rh or Ir, nor of an exchange between centres, a silylation, an addition to an oxo or a transfer of O.", "In 47 random cases with a rate, most of them small, a separate search from other random starts gave one over ten times higher in 1 (2%), by 300,000 times, and over ten times lower in 2.", "DFT refines only the potential's lowest saddle for a stage, unless that fails. ", "No site's model was checked against a measurement on a surface. So a small difference between two sites may be chance."], "molecules": {"Mo(MeCp)(CO)(NO)": {"spin": "singlet", "other_spins_over_it_kJ_mol": {"triplet": {"ωB97M-V": 20.3, "PW6B95-D3(BJ)": 29.6, "PBE0-D3(BJ)": 20.4, "r²SCAN-D4": 22.7}}, "charges_e": ["Mo +0.43"], "dipole_D": 4.03, "symmetry_number": 1}, "Si(CH3)(OSiH3)3": {"spin": "singlet", "reacting_bonds": ["Si–C 1.84 Å, order 1.22"], "charges_e": ["Si +0.57"], "dipole_D": 0.15, "symmetry_number": 3}, "Mo(Si(OSiH3)3)(MeCp)(CH3)(CO)(NO)": {"spin": "singlet", "reacting_bonds": ["Mo–Si 2.48 Å, order 0.85", "Mo–C 2.24 Å, order 1.00"], "charges_e": ["Mo +0.39"], "dipole_D": 3.55, "symmetry_number": 1}}, "the_parted_bond_in_the_product": "Si–C 4.42 Å, order 0.00", "reaction_enthalpy_at_298_K_kJ_mol": {"ωB97M-V": -68.2, "PW6B95-D3(BJ)": -66.6, "PBE0-D3(BJ)": -73.3, "r²SCAN-D4": -71.7, "range": "6.7 kJ/mol, 10% of their mean size", "signs": "agree"}, "of_which_zero_point_kJ_mol": 5.8, "reaction_entropy_at_298_K_J_mol_K": -206.9, "ωB97M-V_reaction_free_energy_at_1_bar_kJ_mol": {"100 °C": 9.6, "200 °C": 31.0, "300 °C": 52.3, "400 °C": 73.5}, "paths": [{"whole_spin": "singlet", "tries": 296, "path": "The lowest found. A lower one may exist.", "stages": [{"saddle_between": "the reactants' complex and the product, by descents on the potential, whose saddle is like this one", "imaginary_mode_cm-1": "185i", "enthalpy_over_the_free_reactants_at_298_K_kJ_mol": {"ωB97M-V": -12.7, "PW6B95-D3(BJ)": -16.9, "PBE0-D3(BJ)": -15.5, "r²SCAN-D4": -10.8, "range": "6.1 kJ/mol, 44% of their mean size", "signs": "agree"}, "of_which_zero_point_kJ_mol": 4.7, "entropy_at_298_K_J_mol_K": -221.0, "parting": ["Si–C 1.94 Å, order 0.87"], "forming": ["Mo–Si 2.79 Å, order 0.30", "Mo–C 2.46 Å, order 0.37"], "charge_on_the_first_reactants_atoms_e": 0.11, "structure_Å": "Mo 0.00 0.00 0.00; C -0.86 2.82 1.89; H -1.82 2.31 2.11; H -0.58 3.40 2.78; H -1.02 3.52 1.06; C 0.22 1.82 1.57; C 0.42 0.57 2.23; H -0.15 0.20 3.08; C 1.56 -0.06 1.64; H 1.99 -1.01 1.94; C 2.05 0.79 0.59; H 2.94 0.62 -0.01; C 1.21 1.96 0.57; H 1.31 2.80 -0.10; C 0.30 0.30 -1.94; O 0.59 0.46 -3.04; N -0.07 -1.74 -0.33; O -0.04 -2.91 -0.49; C -2.40 0.45 -0.32; H -2.71 0.01 -1.27; H -1.70 1.28 -0.54; H -3.24 0.98 0.13; Si -2.41 -0.86 1.10; O -3.54 -1.83 0.41; Si -4.19 -3.31 0.67; H -3.53 -4.32 -0.20; H -5.64 -3.25 0.35; H -4.02 -3.72 2.09; O -1.56 -1.91 2.05; Si -0.83 -3.30 2.49; H -1.29 -4.44 1.66; H 0.64 -3.15 2.38; H -1.18 -3.55 3.91; O -3.05 0.10 2.29; Si -3.22 -0.26 3.89; H -4.06 0.80 4.49; H -1.90 -0.27 4.57; H -3.87 -1.58 4.07"}], "lowest_complexes_found": [{"what": "the reactants' complex", "enthalpy_over_the_free_reactants_at_298_K_kJ_mol": {"ωB97M-V": -171.0, "PW6B95-D3(BJ)": -171.4, "PBE0-D3(BJ)": -178.8, "r²SCAN-D4": -169.9, "range": "8.9 kJ/mol, 5% of their mean size", "signs": "agree"}, "entropy_at_298_K_J_mol_K": -218.5, "parting": ["Si–C 1.84 Å, order 1.24"], "forming": ["Mo–Si 4.37 Å, order 0.00", "Mo–C 6.03 Å, order 0.00"], "other_bonds_between_the_two": ["Mo–Si 2.47 Å, order 0.76", "Mo–H 1.73 Å, order 0.59"], "charge_on_the_first_reactants_atoms_e": 0.2}]}], "rates": {"°C": [100, 200, 300, 400], "log10_rate_constant_cm3_per_molecule_and_s": {"ωB97M-V": [-16.2, -16.4, -16.5, -16.6], "PW6B95-D3(BJ)": [-15.6, -16.0, -16.1, -16.2], "PBE0-D3(BJ)": [-15.8, -16.1, -16.3, -16.3], "r²SCAN-D4": [-16.5, -16.6, -16.7, -16.7], "range": [0.9, 0.6, 0.6, 0.5]}, "ωB97M-V_log10_chance_per_collision": [-6.5, -6.8, -6.9, -7.0], "ωB97M-V_limited_at_300_°C_by": "a saddle", "ωB97M-V_tunnelling_factor_at_the_highest_saddle": [1.0, 1.0, 1.0, 1.0]}, "doubts": ["Some of these results are doubtful; see the notes after them."], "notes_on_the_results": {"doubts": ["On the potential the singlet saddle's descent towards the products stops in a strained form, about 20 kJ/mol over them. The way between the two wasn't sought, so the barrier may be higher.", "Its highest saddle lies below the free reactants in electronic energy, where transition-state theory overstates the rate. No barrier was sought on the way into the complex before it.", "At 100 °C and 1 bar a complex's free energy in ωB97M-V is 89 kJ/mol under both the free reactants' and the products'. So once collisions have cooled it the pair can be held there, and the products may come far more slowly than this rate, which counts only free reactants.", "The product's values are for its lowest isomer, whose new ligands are 139° apart. The path may end in a higher isomer that has them side by side, and no way between the two was sought."]}, "run_times": ["search over shapes, conformers and spins, with the learned potential OrbMol-v2, 2 runs (18 to 20 atoms): 96 to 109 s each on 4 vCPUs (AMD EPYC, Intel Xeon).", "ωB97X-D3(BJ) relaxations and vibrations, and single points in four functionals, in PySCF, 2 runs (18 to 20 atoms): 697 to 7,595 s each on 16 vCPUs (AMD EPYC).", "search over shapes, conformers and spins, with the learned potential OrbMol-v2 (38 atoms): 502 s on 16 vCPUs (AMD EPYC).", "ωB97X-D3(BJ) relaxations and vibrations, and single points in four functionals, in PySCF (38 atoms): 26,945 s on 32 vCPUs (AMD EPYC).", "search for a reaction's path, with the learned potential OrbMol-v2, 2 runs (38 atoms): 4,230 to 4,537 s each on 16 vCPUs (AMD EPYC).", "ωB97X-D3(BJ) saddle search and vibrations, and single points in four functionals, in PySCF (38 atoms): 15,562 s on 32 vCPUs (AMD EPYC).", "ωB97X-D3(BJ) relaxation of a complex, its vibrations, and single points in four functionals, in PySCF (38 atoms): 23,751 s on 32 vCPUs (AMD EPYC)."]}